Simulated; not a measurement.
{"title": "Diffusion of Ta through ordered Ti₂CN, as an interstitial", "series": ["Guests in ordered Ti₂CN, between the sites", "Ta in conducting nitrides, between the sites"], "method": "Plane-wave PAW DFT in our DFT code, in a neutral periodic cell of the ideal crystal, of fixed size, at 0 K, with no zero-point energy or spin–orbit coupling. The learned potential PET-OMat-S 1.0 proposed starting structures, and gives none of the values. r²SCAN relaxed them with quicker settings: a 2×2×2 k-mesh, a smearing of 0.2 eV, coarser grids, larger cores for a host's late metals, and plane waves that fade out around 390 eV. r²SCAN's energies are single points at those structures, on a 6×6×6 mesh (interpolated from a coarser one) with that cutoff at 510 eV and a search for lower electronic and magnetic states, and are extrapolated from a smearing of 0.1 eV to none. PBEsol, RPBE and optB86b-vdW gave single points on the coarse mesh, with spin only where r²SCAN has moments and with those structures stretched to each one's own lattice, and take r²SCAN's correction for the mesh. Tantalum has 13 valence electrons.", "search": "The potential found 33 forms and tried 142 paths between them. r²SCAN then made 28 relaxations, screened the saddles that could matter by single points, and made 18 climbing-image elastic bands, from bent starts. No saddle's vibrations were calculated. The search lets the guest push out a host atom that stays near, but adds no other defect to the ideal crystal. This is diffusion through the perfect lattice, while in a real film grain boundaries are often much faster.", "definitions": "The migration barrier is the highest saddle of the lowest path found on which the guest can travel without end, over the defect's lowest form. The highest saddle over the guest's own element is the solution energy plus the barrier. The guest comes from body-centred cubic Ta. The host's formation energy takes its carbon from diamond. A relaxation volume is by how much the defect would swell the crystal at a fixed shape (which the bulk modulus also assumes), and directions are on the conventional cell's three axes.", "known_errors": "Interstitials' barriers in compounds haven't been checked against measurements. In tests, a final mesh 1.6 times as dense moved 9 barriers by 0.01 eV on average (0.4% of their size, and 0.03 eV at most), and 21 vacancies' formation energies by 0.03 eV on average (1.4% of their size, and 0.13 eV at most). Cells of twice the size moved 14 barriers by 0.09 eV on average (3.0% of their size, and 0.39 eV at most), and 12 vacancies' formation energies by 0.07 eV on average (2.3% of their size, and 0.29 eV at most). VASP in our DFT code's place moved 7 barriers by 0.01 eV on average (0.3% of their size, and 0.02 eV at most), and 4 vacancies' formation energies by 0.01 eV on average (0.3% of their size, and 0.02 eV at most). The search can miss a lower path or form. Of 53 routes that a test searched again, twice as hard and with other potentials, 4 ended with a saddle or a resting form over 0.1 eV lower, and 2 with one that much higher, by up to 23% of the barrier. ", "host": {"name": "ordered Ti₂CN", "structure": "rock salt with C and N in the γ-LiFeO₂ order, as a model of the random alloy", "space_group": "I4_1/amd (141)", "r²SCAN lattice constants, Å": [4.272, 4.272, 8.582], "r²SCAN bulk modulus, GPa": 280, "supercell": "128 sites, at least 12.08 Å from their images", "formation energy, eV per atom": {"r²SCAN": -1.54, "PBEsol": -1.47, "RPBE": -1.24, "optB86b-vdW": -1.49}, "r²SCAN mean Bader charges, e": {"Ti": 1.83, "C": -1.9, "N": -1.76}}, "values": {"migration barrier, eV": {"r²SCAN": 2.08, "PBEsol": 2.24, "RPBE": 1.94, "optB86b-vdW": 2.15}, "solution energy, eV": {"r²SCAN": 9.11, "PBEsol": 8.85, "RPBE": 8.5, "optB86b-vdW": 8.74}, "highest saddle over the guest's own element, eV": {"r²SCAN": 11.19, "PBEsol": 11.09, "RPBE": 10.44, "optB86b-vdW": 10.89}, "directions": "That barrier is for travel along [1 0 0] or any equivalent.", "migration barrier in all three dimensions (an upper bound), eV": {"r²SCAN": 2.85, "PBEsol": 3.0, "RPBE": 2.71, "optB86b-vdW": 2.9}, "agreement": "r²SCAN, PBEsol, RPBE and optB86b-vdW put the migration barrier from 1.94 to 2.24 eV, a spread of 14% of r²SCAN's value."}, "rates": {"about": "Each is log₁₀ of a rate in s⁻¹, as ν exp(−E/kT) with that functional's energy. ν is 3.8 THz, the frequency in a sine-shaped well of the limiting hop's r²SCAN height, length and mass. That leaves out the entropy and the number of equivalent hops, which can add two or more decades, and an error of 0.1 eV is 0.75 decades at 400 °C.", "one interstitial's passages over the highest saddle": {"100 °C": {"r²SCAN": -15.6, "PBEsol": -17.7, "RPBE": -13.7, "optB86b-vdW": -16.4}, "400 °C": {"r²SCAN": -3.0, "PBEsol": -4.2, "RPBE": -2.0, "optB86b-vdW": -3.5}, "800 °C": {"r²SCAN": 2.8, "PBEsol": 2.1, "RPBE": 3.5, "optB86b-vdW": 2.5}}}, "the lowest form, in r²SCAN": {"form": "The guest is on a site of Ti, 0.05 Å from its centre. Empty or shared site: Ti (4.2 Å from the guest). An atom of Ti (4.3 Å from the guest) lies off the sites, 1.85 Å from an atom of N. An atom of Ti (4.4 Å from the guest) lies off the sites, 1.85 Å from an atom of N.", "guest's nearest atoms' distances, Å": {"C": [2.12, 2.17, 2.27], "N": [2.14, 2.14, 2.2]}, "guest's Bader charge, e": 2.09, "guest's Bader volume, Å³": 10.5, "guest's moment, μB": 0.0, "relaxation volume, Å³": 24.8, "atoms around the guest (x y z from it, Å)": "C 0.03 0.00 2.12; N 0.03 2.14 -0.04; N 0.03 -2.14 -0.04; C 2.17 0.00 -0.04; N 0.03 0.00 -2.20; C -2.27 0.00 -0.04; Ti 2.18 0.01 2.09; Ti -2.09 -0.02 2.18; Ti -2.05 2.22 -0.10; Ti -2.04 -2.24 -0.04; Ti 2.16 2.14 -0.05; Ti 0.02 2.15 2.15; Ti 2.16 -2.14 -0.07; Ti 0.05 -2.15 2.16; Ti -2.05 0.04 -2.26; Ti 2.16 0.00 -2.17; Ti 0.03 -2.16 -2.23; Ti 0.05 2.17 -2.24"}, "the highest saddle, in r²SCAN": {"on a hop in which": "the guest moves 0.81 Å", "guest's nearest atoms' distances, Å": {"N": [1.92, 1.92], "Ti": [2.28, 2.28], "C": [2.46, 2.46, 2.46, 2.46]}, "guest's Bader charge, e": 1.52, "guest's Bader volume, Å³": 10.8, "guest's moment, μB": 0.0, "relaxation volume, Å³": 29.2, "atoms around the guest (x y z from it, Å)": "N 0.00 -1.38 -1.34; N 0.00 1.38 1.34; Ti 0.00 -1.64 1.58; Ti 0.00 1.64 -1.58; C 1.96 -1.05 1.05; C 1.96 1.05 -1.05; C -1.96 -1.05 1.05; C -1.96 1.05 -1.05; Ti 2.20 1.17 1.14; Ti 2.21 -1.16 -1.14; Ti -2.21 1.17 1.14; Ti -2.21 -1.16 -1.14"}, "path": {"about": "Energies here are r²SCAN's with the quicker settings, over form A, which is the lowest with the final ones. These hops can be repeated without end, and each round advances the guest by 2.14 Å along [1 0 0] on average.", "forms": {"A": {"energy, eV": 0.0, "form": "The guest is on a site of Ti, 0.05 Å from its centre. Empty or shared site: Ti (4.2 Å from the guest). An atom of Ti (4.3 Å from the guest) lies off the sites, 1.85 Å from an atom of N. An atom of Ti (4.4 Å from the guest) lies off the sites, 1.85 Å from an atom of N."}, "B": {"energy, eV": 0.05, "form": "The guest is on a site of Ti, 0.02 Å from its centre. An atom of Ti (3.1 Å from the guest) lies off the sites, 1.86 Å from an atom of N."}, "C": {"energy, eV": 0.06, "form": "The guest is on a site of Ti, 0.05 Å from its centre. Empty or shared site: Ti (3.0 Å from the guest). An atom of Ti (2.8 Å from the guest) lies off the sites, 1.84 Å from an atom of N. An atom of Ti (3.7 Å from the guest) lies off the sites, 1.85 Å from an atom of N."}, "D": {"energy, eV": 0.0, "form": "The guest is on a site of Ti, 0.04 Å from its centre. Empty or shared site: Ti (5.3 Å from the guest). An atom of Ti (4.3 Å from the guest) lies off the sites, 1.85 Å from an atom of N. An atom of Ti (6.1 Å from the guest) lies off the sites, 1.85 Å from an atom of N."}, "E": {"energy, eV": 0.03, "form": "The guest is on a site of Ti, 0.04 Å from its centre. An atom of Ti (4.1 Å from the guest) lies off the sites, 1.87 Å from an atom of N."}, "F": {"energy, eV": 0.11, "form": "The guest is on a site of Ti, 0.09 Å from its centre. Empty or shared site: Ti (3.1 Å from the guest). An atom of Ti (2.8 Å from the guest) lies off the sites, 1.86 Å from an atom of N. An atom of Ti (3.7 Å from the guest) lies off the sites, 1.84 Å from an atom of N."}, "G": {"energy, eV": 0.11, "form": "The guest is on a site of Ti, 0.07 Å from its centre. Empty or shared site: Ti (3.1 Å from the guest). An atom of Ti (2.8 Å from the guest) lies off the sites, 1.84 Å from an atom of N. An atom of Ti (3.6 Å from the guest) lies off the sites, 1.85 Å from an atom of N."}, "H": {"energy, eV": 1.7, "form": "The guest lies off the sites, 1.13 Å from the nearest. Empty or shared site: Ti (1.1 Å from the guest). An atom of Ti (2.2 Å from the guest) lies off the sites, 1.84 Å from an atom of N."}}, "hops": [{"from": "B", "to": "C", "in which": "an atom of Ti moves 2.3 Å and an atom of Ti moves 1.13 Å", "top, eV": 0.88}, {"from": "C", "to": "D", "in which": "an atom of Ti moves 1.92 Å and an atom of Ti moves 1.05 Å", "top, eV": 0.57}, {"from": "D", "to": "A", "in which": "an atom of Ti moves 1.82 Å and an atom of Ti moves 1.03 Å", "top, eV": 0.59}, {"from": "A", "to": "E", "in which": "an atom of Ti moves 0.58 Å", "top, eV": 0.11}, {"from": "E", "to": "F", "in which": "an atom of Ti moves 1.56 Å", "top, eV": 0.65}, {"from": "F", "to": "B", "in which": "an atom of Ti moves 0.59 Å", "top, eV": 0.15}, {"from": "B", "to": "G", "in which": "an atom of Ti moves 0.58 Å", "top, eV": 0.14}, {"from": "G", "to": "H", "in which": "an atom of Ti moves 1.79 Å and the guest moves 1.07 Å", "top, eV": 1.91}, {"from": "H", "to": "H", "in which": "the guest moves 0.81 Å", "top, eV": 2.1}, {"from": "H", "to": "G", "in which": "an atom of Ti moves 1.79 Å and the guest moves 1.07 Å", "top, eV": 1.91}, {"from": "G", "to": "B", "in which": "an atom of Ti moves 0.58 Å", "top, eV": 0.14}]}, "run_times": ["r²SCAN relaxation of the perfect supercell, in our DFT code (128 atoms): 63 s on 16 vCPUs (AMD EPYC).", "r²SCAN single points at the full cutoff, on the fine mesh with a search for lower electronic states, and on the coarse mesh, in our DFT code, 5 runs (128 to 129 atoms): 909 to 2,476 s each on 16 vCPUs (AMD EPYC, AMD EPYC 9755, Intel Xeon).", "single points in PBEsol, RPBE, optB86b-vdW, in our DFT code, 2 runs (128 to 129 atoms): 143 to 994 s each on 8 vCPUs (AMD EPYC, AMD EPYC 9755).", "relaxations of a reference crystal or molecule in each functional, in our DFT code, 10 runs (1 to 8 atoms): 5 to 119 s each on 8 vCPUs (AMD EPYC).", "a search for forms and paths with the learned potential PET-OMat-S 1.0, which only proposes structures, 2 runs (129 atoms): 3,084 to 4,533 s each on 8 vCPUs (AMD EPYC, Intel Xeon).", "a stretch of the search for the lowest path, which is many r²SCAN relaxations and elastic bands, in our DFT code, 5 runs (129 atoms): 2,158 to 5,510 s each on 16 vCPUs (AMD EPYC, Intel Xeon).", "r²SCAN single points at the full cutoff, on the fine mesh with a search for lower electronic states, and on the coarse mesh, in our DFT code (129 atoms): 1,075 s on 32 vCPUs (Intel Xeon)."]}